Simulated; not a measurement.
{"formula": "BaNb2O4", "space_group": "Pbcm", "property": "quasiparticle band gap", "method": {"name": "G₀W₀ from r²SCAN, without phonons or spin–orbit coupling, but for the values that name the coupling", "program": "dft", "known_error": "In our tests on 47 oxides of early transition metals, G₀W₀ from r²SCAN was nearly always too wide: by 0.3 eV on average against ten band gaps, and by 1.2 against 37 edges of absorption. With Ti, V or Cr that is probably partly because our basis is incomplete."}, "notes": ["For the gap with spin–orbit coupling, each band edge is moved as the coupling moves it in r²SCAN.", "The DFT code gives the quasiparticle levels, and our own scripts extrapolate them in plane waves and k-points and interpolate them onto a denser mesh of k-points.", "Coordinates of k are in the reciprocal axes of the conventional cell."], "values": {"band_gap_eV": 1.38, "gap_type": "indirect", "valence_top_at": "Γ", "conduction_bottom_at": "near k = (0.17, 0, 0.14)", "least_direct_gap_eV": 1.46, "least_direct_gap_at": "Γ", "numerical_error_eV": 0.08, "quasiparticle_weight_at_valence_top": 0.75, "quasiparticle_weight_at_conduction_bottom": 0.79, "gap_between_the_same_states_in_r²SCAN_eV": 0.96, "gap_between_the_same_states_with_bare_exchange_eV": 5.8, "band_gap_with_spin_orbit_eV": 1.38, "least_direct_gap_with_spin_orbit_eV": 1.46}, "structure": {"cell": {"a": 5.12, "b": 13.248, "c": 5.907}, "sites": [["Ba", "4d", 0.2085, 0.0038, 0.25], ["Nb", "4c", 0.3481, 0.25, 0], ["Nb", "4d", 0.1533, 0.748, 0.25], ["O", "4d", 0.4815, 0.6519, 0.25], ["O", "4d", 0.4882, 0.8451, 0.25], ["O", "8e", 0.0127, 0.1513, 0.5045]], "relaxed_in": "r²SCAN", "starting_structure": "a guess, made by putting other elements into another crystal's structure, and relaxing or resizing it with learned potentials"}, "ground_state": {"method": "r²SCAN", "program": "dft", "energy_above_hull_meV_per_atom": 44, "band_gap_eV": 0.96, "magnetic_order": "none"}, "notes_on_the_results": {"notes": ["At their nearest, the two edges' k-points lie 0.26 Å⁻¹ apart.", "On 18 k-points, with the screening and the empty bands cut off at 100 eV, G₀W₀'s gap is an unconverged 0.98 eV. Extrapolating the mesh, from 8 and 18 points, changes that by −0.01 eV. Extrapolating the basis, by runs with harder PAW files and cutoffs of up to 260 eV on a coarser mesh, and by a remainder that is fitted to higher cutoffs in small cells, changes it by +0.40 eV. An edge lies between the mesh's points, where the correction is interpolated. The numerical error is about ±0.08 eV, mostly from the basis.", "Spin–orbit coupling changes r²SCAN's gap by under 0.02 eV."]}, "run_times": {"this_property": ["G₀W₀@r²SCAN quasiparticle energies with their ground state, 3 runs (28 atoms): from 20 s (2 k-points, 1,030 bands, 100 eV screening cutoff) to 2.1 min (2 k-points, 1,099 bands, 105 eV screening cutoff) on 4 vCPUs (Intel Xeon), summing to 3.4 min.", "G₀W₀@r²SCAN quasiparticle energies with their ground state, 2 runs (28 atoms): 30 s (2 k-points, 2,048 bands, 165 eV screening cutoff) and 66 s (18 k-points, 1,030 bands, 100 eV screening cutoff) on 16 vCPUs.", "G₀W₀@r²SCAN quasiparticle energies with their ground state (28 atoms, 2 k-points, 3,934 bands, 260 eV screening cutoff): 82 s on 60 vCPUs (Intel Xeon).", "r²SCAN single point with band energies (28 atoms, 60 k-points, bands at 7 k-points): 14 s on 16 vCPUs (Intel Xeon).", "r²SCAN single point with band energies (28 atoms, 60 k-points, bands at 2 k-points): 25 s on 4 vCPUs (Intel Xeon).", "r²SCAN+SOC single point with band energies (28 atoms, 40 k-points, with a search for the band edges over many further k-points): 40 s on 16 vCPUs (Intel Xeon).", "Together these used 2.3 vCPU-hours."]}}